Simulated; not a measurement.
{"series": "Thermal ALD from Ni(acac)2 and AlH3(N(CH3)3)", "what_changes": "the film or its face", "about": "These values are gathered from the members' own records, and the series may have further members that aren't given here. A pair of members is compared in the methods that have both. The methods disagree on it if two put it in opposite orders, each by more than any stated margin, and it's otherwise too close to tell if one is within that margin. Signs are counted likewise. A percentage is null where the mean size is within the margin. Agreement between methods doesn't show that they're right.", "quantities": [{"quantity": "the lowest temperature at which one dose of the precursor by itself leaves a C atom a nm² in broken ligands, in K", "methods_and_checks": ["Our own mean-field simulations of thermal ALD on one face of the film, every 25 °C from 50 to 650 °C, with rate constants from plane-wave DFT: rev-vdW-DF2's structures and vibrations, and each functional's single points. Doses are 10 Pa of the precursor for 2 s and 100 Pa of each co-reactant for 10 s. optB88-vdW is close kin to rev-vdW-DF2, and RPBE has no dispersion, which can give a molecule a false barrier to landing. The model has only the film's own surface and buries free carbon only where a quantity says so, so it can miss the decomposition that ends a real window. It assumes that by-products never return, so that an uphill cycle can run, that a dose of Si or B limits itself, and that just one layer of a compound film can react in a cycle, and mixes freely. It also assumes that H and a co-reactant's own species don't crowd the precursor's, though in DFT's layers they do. Many windows rest on that, so a note gives rev-vdW-DF2's value with shared crowding where it differs. Each cycle has its own list of steps, whose choice can change a carbon-bearing precursor's growth hundreds of times, and decide whether there is any. A full layer can jam, since a step's products need their whole size in it, which can give a false lack of growth. Growth can be very sensitive to those sizes: making one residue 7% smaller cut one cycle's a hundredfold, and giving fragments that differ only in H their own sizes, in place of one, moved some onsets by over 200 K, in several functionals alike. Growth counts as the film's where it's near its composition, the precursor doesn't go on depositing with its residues, and no one foreign solid stays favoured, with over one atom a nm² of its foreign elements on the face, through all the doses (in unlimited growth, the precursor's) of the last cycle, or of most of the last ones where they swing. One usually is after some dose, so a real film may be impure. Growth doesn't count as self-limited where a longer dose of the precursor, or of a co-reactant with Al or Zn, was found to raise the deposit steeply, to several layers. All four functionals put every checked deposition from a halide, a carbonyl or RuO4 too far uphill, by about half of its enthalpy's mean size, so a lack of growth, or etching, may be false even where they agree. This model missed our pass mark against published processes (70% of each outcome right, and temperatures within 50 K, better than guessing their median and 75% in order). So did an earlier version, whose cases guided its changes. It ran at its own doses, on flat faces, and is fitted to no case, but wasn't built blind to any. Growth counted, self-limited or not, at any temperature that the paper tried, unless one foreign solid stayed favoured. The figures are rev-vdW-DF2's. Its new cases are too few for a pass. Of 6 processes that grew the metal, it grew it in 3, but all of those are just old cases with one more dose. In 6 that grew an oxide or a nitride, it grew no metal, but nothing else either. For 7 precursors, its temperatures of decomposition were a mean 219 K from the published ones (42% of the absolute temperature; +162 K with its sign), or 120 K (23%; +40 K) if their carbon can become graphite, against 85 K for guessing their median. Many of the published ones are only upper bounds, and one is disputed. On the old cases, which are no test of the changes, it grew the metal in 19 of the 24 that did (RPBE in 4, and rev-vdW-DF2 in 2 if every adsorbate crowds every other), and wrongly in 3 of the 11 that didn't. It was off by 78 K (16%; +58 K) in 18 lowest reported temperatures of growth, against 47 K for guessing, and by 267 K (50%; +255 K) in 8 of decomposition, or 126 K (24%; +37 K) with graphite, against 86 K. Temperatures outside 50 to 650 °C count as those ends, and without graphite 9 of the 15 precursors didn't decompose below 650 °C. Most of the processes that grew the metal burn the ligands of Ru, Rh or Ir, and none confirms the model's growth from a chloride, or of a silicide or an aluminide. The model also missed our pass mark on published processes for Co, Cu, Ni, Pt, W and four nitrides, with no silicide or aluminide among them. They were listed beforehand, but the model was then changed after runs on closely related cycles, and a few weren't calculated. In rev-vdW-DF2 it grew the metal in 13 of 15 that did (7 if every adsorbate crowds every other, and 4 in RPBE), though two of those were only a Cu precursor's own decomposition. The count stayed at 13 until more of nitrogen's steps were added, which made it 14, but that came after these results had been seen, so the gain is no test. It grew the metal in just 2 of 12 more that had been set aside as poorer tests. It grew a conducting nitride in 2 of 10 that did, and only from 450 °C. Of 28 that gave an oxide, another nitride or nothing, it wrongly grew the conductor in 11 (4 with that crowding), and nothing in 14. With O₂ or O₃ as the only co-reactant, all 12 processes of Co, Cu, Ni and W really gave oxides, but it gave the metal in 7. It was off by a mean 122 K (23% of the absolute temperature; +89 K with its sign) in 11 lowest reported temperatures of growth, most of all on the nitrides, against 79 K for guessing their median. In 11 temperatures of decomposition, many only bounds and none on Cu or Ni, it was off by 264 K (51%; +264 K), or 135 K (26%; +84 K) with graphite, against 66 K. Those figures count as 650 °C the 2 that didn't grow below that, and the 7 that didn't decompose (1 with graphite)."], "members": [{"member": "Ni(111)", "note": "None up to 923 K in RPBE. Perhaps lower in rev-vdW-DF2, r²SCAN+rVV10 and optB88-vdW. With no Hubbard U, rev-vdW-DF2 forms NiO from its elements with a static energy of -1.50 eV, 40% less in size than r²SCAN+rVV10's -2.51, so it may miss an oxide. The precursor's carbon has no sink in the model's main runs, so any that stays shuts the face, and limits the growth by assumption. A lack of deposition by the precursor alone, or a window's upper end, is therefore no sign that it's stable. In the other limit, if its carbon can also become graphite with no barrier, which may be too easy, the precursor alone first goes on depositing at 225 °C in rev-vdW-DF2. Only bare C atoms and chains become graphite, so any other fragments can jam the face, and delay that by over 100 K.", "rev-vdW-DF2": 323.0, "r²SCAN+rVV10": 323.0, "optB88-vdW": 323.0}, {"member": "NiAl(100)", "note": "Perhaps lower in rev-vdW-DF2, r²SCAN+rVV10, optB88-vdW and RPBE. As the precursor lands, a ligand already lets go of much of its hold on the metal, so its binding includes that, and its first barriers aren't those of the whole molecule. Whether a search finds such a form is partly chance, and can make similar precursors' binding differ by over 2 eV. The precursor's carbon has no sink in the model's main runs, so any that stays shuts the face, and limits the growth by assumption. A lack of deposition by the precursor alone, or a window's upper end, is therefore no sign that it's stable. In the other limit, if its carbon can also become graphite with no barrier, which may be too easy, the precursor alone still stops up to 650 °C in rev-vdW-DF2. Other residues, or fragments that don't reach bare C, can still shut the face, so that is no sign of stability either. Near or below the simulated amounts of O*, DFT's layers rebuild the face or react, so their saturation is unsure, and a real face may go on reacting.", "rev-vdW-DF2": 323.0, "r²SCAN+rVV10": 323.0, "optB88-vdW": 323.0, "RPBE": 323.0}, {"member": "NiAl(110)", "note": "None up to 923 K in RPBE. Perhaps lower in rev-vdW-DF2, r²SCAN+rVV10 and optB88-vdW. The precursor's carbon has no sink in the model's main runs, so any that stays shuts the face, and limits the growth by assumption. A lack of deposition by the precursor alone, or a window's upper end, is therefore no sign that it's stable. In the other limit, if its carbon can also become graphite with no barrier, which may be too easy, the precursor alone still stops up to 650 °C in rev-vdW-DF2. Other residues, or fragments that don't reach bare C, can still shut the face, so that is no sign of stability either. Near or below the simulated amounts of O*, DFT's layers rebuild the face or react, so their saturation is unsure, and a real face may go on reacting.", "rev-vdW-DF2": 323.0, "r²SCAN+rVV10": 323.0, "optB88-vdW": 323.0}, {"member": "Ni₂Al₃(10-11)", "note": "Perhaps lower in rev-vdW-DF2, r²SCAN+rVV10, optB88-vdW and RPBE. As the precursor lands, a ligand already lets go of much of its hold on the metal, so its binding includes that, and its first barriers aren't those of the whole molecule. Whether a search finds such a form is partly chance, and can make similar precursors' binding differ by over 2 eV. The precursor's carbon has no sink in the model's main runs, so any that stays shuts the face, and limits the growth by assumption. A lack of deposition by the precursor alone, or a window's upper end, is therefore no sign that it's stable. In the other limit, if its carbon can also become graphite with no barrier, which may be too easy, the precursor alone still stops up to 650 °C in rev-vdW-DF2. Other residues, or fragments that don't reach bare C, can still shut the face, so that is no sign of stability either. In optB88-vdW and RPBE the equations couldn't be integrated at some temperatures up to 400 °C, which count as giving no growth. Near or below the simulated amounts of O*, DFT's layers rebuild the face or react, so their saturation is unsure, and a real face may go on reacting.", "rev-vdW-DF2": 323.0, "r²SCAN+rVV10": 323.0, "optB88-vdW": 323.0, "RPBE": 323.0}], "agreement": {"margin": 25.0, "all methods but RPBE": {"on_each_member's_sign": {"agree": 4, "disagree": 0}, "on_each_pair's_order": {"agree": 0, "disagree": 0, "too_close_to_tell": 6}}, "all methods": {"on_each_member's_sign": {"agree": 4, "disagree": 0}, "on_each_pair's_order": {"agree": 0, "disagree": 0, "too_close_to_tell": 6}}, "r²SCAN+rVV10 against rev-vdW-DF2": {"on_each_member's_sign": {"agree": 4, "disagree": 0}, "on_each_pair's_order": {"agree": 0, "disagree": 0, "too_close_to_tell": 6}, "mean_difference": 0.0, "mean_absolute_difference_as_percent_of_the_mean_size": 0.0, "mean_absolute_difference_in_changes_between_members_as_percent_of_their_mean_size": null}, "optB88-vdW against rev-vdW-DF2": {"on_each_member's_sign": {"agree": 4, "disagree": 0}, "on_each_pair's_order": {"agree": 0, "disagree": 0, "too_close_to_tell": 6}, "mean_difference": 0.0, "mean_absolute_difference_as_percent_of_the_mean_size": 0.0, "mean_absolute_difference_in_changes_between_members_as_percent_of_their_mean_size": null}, "RPBE against rev-vdW-DF2": {"on_each_member's_sign": {"agree": 2, "disagree": 0}, "on_each_pair's_order": {"agree": 0, "disagree": 0, "too_close_to_tell": 1}, "mean_difference": 0.0, "mean_absolute_difference_as_percent_of_the_mean_size": 0.0, "mean_absolute_difference_in_changes_between_members_as_percent_of_their_mean_size": null}}}, {"quantity": "the width of the film's window of self-limited growth up to 400 °C, in K (25 for each temperature in it)", "methods_and_checks": ["Our own mean-field simulations of thermal ALD on one face of the film, every 25 °C from 50 to 650 °C, with rate constants from plane-wave DFT: rev-vdW-DF2's structures and vibrations, and each functional's single points. Doses are 10 Pa of the precursor for 2 s and 100 Pa of each co-reactant for 10 s. optB88-vdW is close kin to rev-vdW-DF2, and RPBE has no dispersion, which can give a molecule a false barrier to landing. The model has only the film's own surface and buries free carbon only where a quantity says so, so it can miss the decomposition that ends a real window. It assumes that by-products never return, so that an uphill cycle can run, that a dose of Si or B limits itself, and that just one layer of a compound film can react in a cycle, and mixes freely. It also assumes that H and a co-reactant's own species don't crowd the precursor's, though in DFT's layers they do. Many windows rest on that, so a note gives rev-vdW-DF2's value with shared crowding where it differs. Each cycle has its own list of steps, whose choice can change a carbon-bearing precursor's growth hundreds of times, and decide whether there is any. A full layer can jam, since a step's products need their whole size in it, which can give a false lack of growth. Growth can be very sensitive to those sizes: making one residue 7% smaller cut one cycle's a hundredfold, and giving fragments that differ only in H their own sizes, in place of one, moved some onsets by over 200 K, in several functionals alike. Growth counts as the film's where it's near its composition, the precursor doesn't go on depositing with its residues, and no one foreign solid stays favoured, with over one atom a nm² of its foreign elements on the face, through all the doses (in unlimited growth, the precursor's) of the last cycle, or of most of the last ones where they swing. One usually is after some dose, so a real film may be impure. Growth doesn't count as self-limited where a longer dose of the precursor, or of a co-reactant with Al or Zn, was found to raise the deposit steeply, to several layers. All four functionals put every checked deposition from a halide, a carbonyl or RuO4 too far uphill, by about half of its enthalpy's mean size, so a lack of growth, or etching, may be false even where they agree. This model missed our pass mark against published processes (70% of each outcome right, and temperatures within 50 K, better than guessing their median and 75% in order). So did an earlier version, whose cases guided its changes. It ran at its own doses, on flat faces, and is fitted to no case, but wasn't built blind to any. Growth counted, self-limited or not, at any temperature that the paper tried, unless one foreign solid stayed favoured. The figures are rev-vdW-DF2's. Its new cases are too few for a pass. Of 6 processes that grew the metal, it grew it in 3, but all of those are just old cases with one more dose. In 6 that grew an oxide or a nitride, it grew no metal, but nothing else either. For 7 precursors, its temperatures of decomposition were a mean 219 K from the published ones (42% of the absolute temperature; +162 K with its sign), or 120 K (23%; +40 K) if their carbon can become graphite, against 85 K for guessing their median. Many of the published ones are only upper bounds, and one is disputed. On the old cases, which are no test of the changes, it grew the metal in 19 of the 24 that did (RPBE in 4, and rev-vdW-DF2 in 2 if every adsorbate crowds every other), and wrongly in 3 of the 11 that didn't. It was off by 78 K (16%; +58 K) in 18 lowest reported temperatures of growth, against 47 K for guessing, and by 267 K (50%; +255 K) in 8 of decomposition, or 126 K (24%; +37 K) with graphite, against 86 K. Temperatures outside 50 to 650 °C count as those ends, and without graphite 9 of the 15 precursors didn't decompose below 650 °C. Most of the processes that grew the metal burn the ligands of Ru, Rh or Ir, and none confirms the model's growth from a chloride, or of a silicide or an aluminide. The model also missed our pass mark on published processes for Co, Cu, Ni, Pt, W and four nitrides, with no silicide or aluminide among them. They were listed beforehand, but the model was then changed after runs on closely related cycles, and a few weren't calculated. In rev-vdW-DF2 it grew the metal in 13 of 15 that did (7 if every adsorbate crowds every other, and 4 in RPBE), though two of those were only a Cu precursor's own decomposition. The count stayed at 13 until more of nitrogen's steps were added, which made it 14, but that came after these results had been seen, so the gain is no test. It grew the metal in just 2 of 12 more that had been set aside as poorer tests. It grew a conducting nitride in 2 of 10 that did, and only from 450 °C. Of 28 that gave an oxide, another nitride or nothing, it wrongly grew the conductor in 11 (4 with that crowding), and nothing in 14. With O₂ or O₃ as the only co-reactant, all 12 processes of Co, Cu, Ni and W really gave oxides, but it gave the metal in 7. It was off by a mean 122 K (23% of the absolute temperature; +89 K with its sign) in 11 lowest reported temperatures of growth, most of all on the nitrides, against 79 K for guessing their median. In 11 temperatures of decomposition, many only bounds and none on Cu or Ni, it was off by 264 K (51%; +264 K), or 135 K (26%; +84 K) with graphite, against 66 K. Those figures count as 650 °C the 2 that didn't grow below that, and the 7 that didn't decompose (1 with graphite)."], "members": [{"member": "Ni(111)", "note": "With no Hubbard U, rev-vdW-DF2 forms NiO from its elements with a static energy of -1.50 eV, 40% less in size than r²SCAN+rVV10's -2.51, so it may miss an oxide. The precursor's carbon has no sink in the model's main runs, so any that stays shuts the face, and limits the growth by assumption. A lack of deposition by the precursor alone, or a window's upper end, is therefore no sign that it's stable. In the other limit, if its carbon can also become graphite with no barrier, which may be too easy, the precursor alone first goes on depositing at 225 °C in rev-vdW-DF2. Only bare C atoms and chains become graphite, so any other fragments can jam the face, and delay that by over 100 K.", "rev-vdW-DF2": 0.0, "r²SCAN+rVV10": 0.0, "optB88-vdW": 0.0, "RPBE": 0.0}, {"member": "NiAl(100)", "note": "As the precursor lands, a ligand already lets go of much of its hold on the metal, so its binding includes that, and its first barriers aren't those of the whole molecule. Whether a search finds such a form is partly chance, and can make similar precursors' binding differ by over 2 eV. The precursor's carbon has no sink in the model's main runs, so any that stays shuts the face, and limits the growth by assumption. A lack of deposition by the precursor alone, or a window's upper end, is therefore no sign that it's stable. In the other limit, if its carbon can also become graphite with no barrier, which may be too easy, the precursor alone still stops up to 650 °C in rev-vdW-DF2. Other residues, or fragments that don't reach bare C, can still shut the face, so that is no sign of stability either. At 125 to 150 °C in r²SCAN+rVV10; 75 °C in optB88-vdW the cycles don't settle, but swing, and their mean is given. Such swings need the model's uniform layer, and may not be real. Near or below the simulated amounts of O*, DFT's layers rebuild the face or react, so their saturation is unsure, and a real face may go on reacting.", "rev-vdW-DF2": 0.0, "r²SCAN+rVV10": 0.0, "optB88-vdW": 0.0, "RPBE": 0.0}, {"member": "NiAl(110)", "note": "The precursor's carbon has no sink in the model's main runs, so any that stays shuts the face, and limits the growth by assumption. A lack of deposition by the precursor alone, or a window's upper end, is therefore no sign that it's stable. In the other limit, if its carbon can also become graphite with no barrier, which may be too easy, the precursor alone still stops up to 650 °C in rev-vdW-DF2. Other residues, or fragments that don't reach bare C, can still shut the face, so that is no sign of stability either. At 125 °C in rev-vdW-DF2; 400 °C in optB88-vdW the cycles don't settle, but swing, and their mean is given. Such swings need the model's uniform layer, and may not be real. Near or below the simulated amounts of O*, DFT's layers rebuild the face or react, so their saturation is unsure, and a real face may go on reacting.", "rev-vdW-DF2": 0.0, "r²SCAN+rVV10": 0.0, "optB88-vdW": 0.0, "RPBE": 0.0}, {"member": "Ni₂Al₃(10-11)", "note": "As the precursor lands, a ligand already lets go of much of its hold on the metal, so its binding includes that, and its first barriers aren't those of the whole molecule. Whether a search finds such a form is partly chance, and can make similar precursors' binding differ by over 2 eV. The precursor's carbon has no sink in the model's main runs, so any that stays shuts the face, and limits the growth by assumption. A lack of deposition by the precursor alone, or a window's upper end, is therefore no sign that it's stable. In the other limit, if its carbon can also become graphite with no barrier, which may be too easy, the precursor alone still stops up to 650 °C in rev-vdW-DF2. Other residues, or fragments that don't reach bare C, can still shut the face, so that is no sign of stability either. In optB88-vdW and RPBE the equations couldn't be integrated at some temperatures up to 400 °C, which count as giving no growth. Near or below the simulated amounts of O*, DFT's layers rebuild the face or react, so their saturation is unsure, and a real face may go on reacting.", "rev-vdW-DF2": 0.0, "r²SCAN+rVV10": 0.0, "optB88-vdW": 0.0, "RPBE": 0.0}], "agreement": {"margin": 25.0, "all methods but RPBE": {"on_each_member's_sign": {"agree": 0, "disagree": 0, "too_close_to_tell": 4}, "on_each_pair's_order": {"agree": 0, "disagree": 0, "too_close_to_tell": 6}}, "all methods": {"on_each_member's_sign": {"agree": 0, "disagree": 0, "too_close_to_tell": 4}, "on_each_pair's_order": {"agree": 0, "disagree": 0, "too_close_to_tell": 6}}, "r²SCAN+rVV10 against rev-vdW-DF2": {"on_each_member's_sign": {"agree": 0, "disagree": 0, "too_close_to_tell": 4}, "on_each_pair's_order": {"agree": 0, "disagree": 0, "too_close_to_tell": 6}, "mean_difference": 0.0, "mean_absolute_difference_as_percent_of_the_mean_size": null, "mean_absolute_difference_in_changes_between_members_as_percent_of_their_mean_size": null}, "optB88-vdW against rev-vdW-DF2": {"on_each_member's_sign": {"agree": 0, "disagree": 0, "too_close_to_tell": 4}, "on_each_pair's_order": {"agree": 0, "disagree": 0, "too_close_to_tell": 6}, "mean_difference": 0.0, "mean_absolute_difference_as_percent_of_the_mean_size": null, "mean_absolute_difference_in_changes_between_members_as_percent_of_their_mean_size": null}, "RPBE against rev-vdW-DF2": {"on_each_member's_sign": {"agree": 0, "disagree": 0, "too_close_to_tell": 4}, "on_each_pair's_order": {"agree": 0, "disagree": 0, "too_close_to_tell": 6}, "mean_difference": 0.0, "mean_absolute_difference_as_percent_of_the_mean_size": null, "mean_absolute_difference_in_changes_between_members_as_percent_of_their_mean_size": null}}}]}